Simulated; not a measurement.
{"series": "Ordered monolayers: R = octyl; bare AlN(10-10); 4.32 molecules per nm²", "what_changes": "the head", "about": "These values are gathered from the members' own records, and the series may have further members that aren't given here. A pair of members is compared in the methods that have both. The methods disagree on it if two put it in opposite orders, each by more than any stated margin, and it's otherwise too close to tell if one is within that margin. Signs are counted likewise. A percentage is null where the mean size is within the margin. Agreement between methods doesn't show that they're right.", "quantities": [{"quantity": "the energy of the equation, per molecule, in eV", "methods_and_checks": ["Plane-wave PAW DFT in VASP 6.6.1, at 0 K with no vibrations. rev-vdW-DF2 relaxed the structures, and r²SCAN+rVV10, optB88-vdW and BEEF-vdW are single points on those. These calculations missed our marks against measured monolayers, as their changes of work function are off by 69 to 87%, mostly too negative, and their energies are unchecked. A second, harder search of 55 random layers found a packing over 0.1 eV lower for 3 of them, by up to 0.3 eV (16%). It moved their changes of work function, which depend strongly on the packing, by about 0.14 eV (12%) on average, and by up to 1.6 eV."], "members": [{"member": "R–COOH → RCOO* + H*", "rev-vdW-DF2": -4.54, "r²SCAN+rVV10": -4.76, "optB88-vdW": -4.94, "BEEF-vdW": -4.35}, {"member": "R–NH₂ → RNH₂*", "note": "Protons moved as it relaxed. In each cell the molecules have given 2 to the face, where by the equation they give none. The values are of the relaxed structure.", "rev-vdW-DF2": -3.01, "r²SCAN+rVV10": -3.17, "optB88-vdW": -3.34, "BEEF-vdW": -2.7}, {"member": "R–OH → RO* + H*", "rev-vdW-DF2": -3.71, "r²SCAN+rVV10": -3.91, "optB88-vdW": -4.08, "BEEF-vdW": -3.38}, {"member": "R–SH → RS* + H*", "rev-vdW-DF2": -3.53, "r²SCAN+rVV10": -3.68, "optB88-vdW": -3.83, "BEEF-vdW": -3.27}, {"member": "R–SO₃H → RSO₃* + H*", "rev-vdW-DF2": -4.9, "r²SCAN+rVV10": -5.22, "optB88-vdW": -5.35, "BEEF-vdW": -4.58}], "agreement": {"margin": 0.1, "all methods": {"on_each_member's_sign": {"agree": 5, "disagree": 0}, "on_each_pair's_order": {"agree": 10, "disagree": 0}}, "r²SCAN+rVV10 against rev-vdW-DF2": {"on_each_member's_sign": {"agree": 5, "disagree": 0}, "on_each_pair's_order": {"agree": 10, "disagree": 0}, "mean_difference": -0.21, "mean_absolute_difference_as_percent_of_the_mean_size": 5.3, "mean_absolute_difference_in_changes_between_members_as_percent_of_their_mean_size": 8.4}, "optB88-vdW against rev-vdW-DF2": {"on_each_member's_sign": {"agree": 5, "disagree": 0}, "on_each_pair's_order": {"agree": 10, "disagree": 0}, "mean_difference": -0.37, "mean_absolute_difference_as_percent_of_the_mean_size": 9.4, "mean_absolute_difference_in_changes_between_members_as_percent_of_their_mean_size": 7.7}, "BEEF-vdW against rev-vdW-DF2": {"on_each_member's_sign": {"agree": 5, "disagree": 0}, "on_each_pair's_order": {"agree": 10, "disagree": 0}, "mean_difference": 0.282, "mean_absolute_difference_as_percent_of_the_mean_size": 7.2, "mean_absolute_difference_in_changes_between_members_as_percent_of_their_mean_size": 7.1}}}, {"quantity": "the change of work function, in eV", "methods_and_checks": ["Plane-wave PAW DFT in VASP 6.6.1, at 0 K with no vibrations. rev-vdW-DF2 relaxed the structures, and r²SCAN+rVV10, optB88-vdW and BEEF-vdW are single points on those. These calculations missed our marks against measured monolayers, as their changes of work function are off by 69 to 87%, mostly too negative, and their energies are unchecked. A second, harder search of 55 random layers found a packing over 0.1 eV lower for 3 of them, by up to 0.3 eV (16%). It moved their changes of work function, which depend strongly on the packing, by about 0.14 eV (12%) on average, and by up to 1.6 eV."], "members": [{"member": "R–COOH → RCOO* + H*", "rev-vdW-DF2": -0.54, "r²SCAN+rVV10": -0.51, "optB88-vdW": -0.53, "BEEF-vdW": -0.4}, {"member": "R–NH₂ → RNH₂*", "note": "Protons moved as it relaxed. In each cell the molecules have given 2 to the face, where by the equation they give none. The values are of the relaxed structure.", "rev-vdW-DF2": -0.3, "r²SCAN+rVV10": -0.22, "optB88-vdW": -0.28, "BEEF-vdW": -0.14}, {"member": "R–OH → RO* + H*", "rev-vdW-DF2": -0.19, "r²SCAN+rVV10": -0.11, "optB88-vdW": -0.18, "BEEF-vdW": -0.04}, {"member": "R–SH → RS* + H*", "rev-vdW-DF2": -0.37, "r²SCAN+rVV10": -0.31, "optB88-vdW": -0.35, "BEEF-vdW": -0.23}, {"member": "R–SO₃H → RSO₃* + H*", "rev-vdW-DF2": -0.66, "r²SCAN+rVV10": -0.59, "optB88-vdW": -0.65, "BEEF-vdW": -0.53}], "agreement": {"margin": 0.3, "all methods": {"on_each_member's_sign": {"agree": 2, "disagree": 0, "too_close_to_tell": 3}, "on_each_pair's_order": {"agree": 3, "disagree": 0, "too_close_to_tell": 7}}, "r²SCAN+rVV10 against rev-vdW-DF2": {"on_each_member's_sign": {"agree": 3, "disagree": 0, "too_close_to_tell": 2}, "on_each_pair's_order": {"agree": 3, "disagree": 0, "too_close_to_tell": 7}, "mean_difference": 0.064, "mean_absolute_difference_as_percent_of_the_mean_size": 15.5, "mean_absolute_difference_in_changes_between_members_as_percent_of_their_mean_size": null}, "optB88-vdW against rev-vdW-DF2": {"on_each_member's_sign": {"agree": 3, "disagree": 0, "too_close_to_tell": 2}, "on_each_pair's_order": {"agree": 3, "disagree": 0, "too_close_to_tell": 7}, "mean_difference": 0.014, "mean_absolute_difference_as_percent_of_the_mean_size": 3.4, "mean_absolute_difference_in_changes_between_members_as_percent_of_their_mean_size": null}, "BEEF-vdW against rev-vdW-DF2": {"on_each_member's_sign": {"agree": 2, "disagree": 0, "too_close_to_tell": 3}, "on_each_pair's_order": {"agree": 3, "disagree": 0, "too_close_to_tell": 7}, "mean_difference": 0.144, "mean_absolute_difference_as_percent_of_the_mean_size": 35.0, "mean_absolute_difference_in_changes_between_members_as_percent_of_their_mean_size": null}}}]}